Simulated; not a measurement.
{"formula": "Ra3GaN3", "space_group": "P6_3/m", "property": "Bader charges", "method": {"name": "r²SCAN+rVV10, with Bader's analysis of the density", "program": "our DFT code", "known_error": "In our tests on over 100 crystals, our DFT code's and VASP's mean charges of an element differed by 0.01 e in the median, and by about 0.3 e at most, in perchlorates, where our DFT code's match a calculation with all the electrons."}, "notes": ["A Bader charge is not an oxidation state: in a salt it's usually smaller, and in an alloy it also counts how the atoms share the space.", "Our own script averages the atoms' charges, and gives any maximum of the density on a bond between two like atoms of a non-metal or metalloid to those atoms.", "Electrons between the atoms, as in an electride, count as an atom's unless the density has a maximum there.", "The values leave out spin–orbit coupling.", "The remaining notes are on the crystal's structure and ground state.", "Nearly all the compounds of Ra from which the hull is built are copies of like elements' compounds, so a missing competing phase is likelier than usual."], "caution": "The crystal's structure or ground state is in some doubt; see the notes after the results.", "structure": {"cell": {"a": 8.234, "c": 5.846}, "sites": [["Ra", "6h", 0.3593, 0.0675, 0.25], ["Ga", "2c", "1/3", "2/3", 0.25], ["N", "6h", 0.1119, 0.6854, 0.25]], "relaxed_in": "r²SCAN+rVV10", "starting_structure": "a guess, made by putting other elements into another crystal's structure, with its cell estimated from like compounds, by learned potentials and a fit to DFT's volumes"}, "values": {"mean_charges_e": {"Ra": 1.36, "Ga": 1.12, "N": -1.73}, "mean_basin_volumes_Å3": {"Ra": 32.9, "Ga": 14.6, "N": 19.4}}, "ground_state": {"method": "r²SCAN+rVV10", "program": "our DFT code", "energy_above_hull_meV_per_atom": 0, "magnetic_order": "none"}, "notes_on_the_results": {"notes": ["The remaining notes are on the crystal's structure and ground state.", "The ground state's bands, in r²SCAN+rVV10, touch or overlap only slightly, and that functional can close a real gap.", "Spin–orbit coupling takes the ground state's density of states at the Fermi level from 0.02 to 0.00 per eV per atom."]}, "run_times": {"this_property": ["Our DFT code, r²SCAN+rVV10 single point with Bader charges (14 atoms, 324 k-points): 23 s on 16 vCPUs (Intel Xeon)."]}}